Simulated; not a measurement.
{"material": "R-3 ZnTiO₃(0001) on R3m ZrCl₂(0001)", "family": "junctions of semiconductors and insulators", "design": {"substrate": "ZrCl2", "film": "ZnTiO3", "fit": 1}, "method": "One abrupt interface between two stoichiometric slabs in vacuum, at 0 K, with the film strained to the substrate. Indices are on the axes of each space group's standard setting. Each crystal was relaxed beforehand in r²SCAN+rVV10 in VASP. The learned potential PET-MAD ranked its faces and endings, and with D3 chose the arrangement, and but for magnetic metals and some other magnets set the film's thinning and inner displacements and each slab's far face, which DFT holds as they are. r²SCAN+rVV10 in our DFT code (PAW, 480 eV, dipole correction) relaxed up to 6 Å on each side of the interface, and the same atoms of each slab alone, for up to three pairs of endings. The values are those of the pair with the highest work of separation less the cost of its two cuts, which is the potential's less what the bare slabs gain in DFT. Band edges are those of the unstrained bulk crystals in HSE06, plus any spin–orbit shift from r²SCAN in VASP, lined up by the atoms' potentials in each slab's middle, and followed to the interface along any field there.", "check_against_measurements": {"summary": "The valence offsets were compared with published measurements on 103 pairs, whatever face was measured, and the conduction offsets on 40, many of them derived from measured gaps. They were 0.91 and 0.93 eV off (root mean square). Half of the valence offsets were within 0.38 eV, but 19 missed by over 1 eV, and the worst by 3.9 eV. Sorted afterwards, those with a face that is said to be made neutral by a partly filled plane, or with a warning of a field, did no better than predicting no change, and those with a gap of over 6 eV were about 1.2 eV off. The work and the dipole are unchecked. About a fifth of the library was added after this comparison: most of its magnets, ordered alloys and semimetals, every crystal of over 24 atoms, and those with Pr, Nd or a noble gas.", "properties": {"valence offset": {"bar": "missed, with a mean error in a change of 0.92 eV, against a bar of 0.35 and 1.76 for predicting no change", "least_change_taken_as_resolved": "0.95 eV"}, "conduction offset": {"bar": "missed, with a mean error in a change of 0.70 eV, against a bar of 0.35 and 1.42 for predicting no change", "least_change_taken_as_resolved": "0.95 eV"}}}, "known_limit": "Our DFT code often warns that a k-mesh, which is shifted off Γ, lacks the crystal's symmetry. For 107 bulk crystals with that warning, the HSE06 gaps were within 0.1 eV of VASP's. Its effect on the slabs is untested.", "warnings": ["Nothing tests how far the two crystals would react in time, or whether this interface could be grown. Other faces, endings or oxygen contents can give very different values."], "substrate": {"formula": "ZrCl2", "space_group": "R3m", "lattice_lengths_A": [3.389, 3.389, 19.423], "face": "(0001)", "cells_in_the_ending": 1, "outer_planes_before_relaxing": "Cl, Zr at 1.7 Å", "on_the_relaxed_bare_face": "each element's outermost atom lies at a depth of 0.0 Å for Cl and 1.7 Å for Zr", "hse06_gap_eV": 1.37, "r2scan_rvv10_gap_without_spin_orbit_coupling_eV": 1.02, "spin_orbit_coupling_included": true, "bare_ionisation_energy_eV": 4.35, "bare_electron_affinity_eV": 2.99}, "film": {"formula": "ZnTiO3", "space_group": "R-3", "lattice_lengths_A": [5.069, 5.069, 13.822], "face": "(0001)", "cells_in_the_ending": 1, "outer_planes_before_relaxing": "Zn, O₃ at 0.8 Å, Ti at 1.6 Å, Ti at 2.2 Å", "on_the_relaxed_bare_face": "each element's outermost atom lies at a depth of 0.0 Å for Zn, 0.2 Å for O and 1.0 Å for Ti", "note": "The lattice lengths are the unstrained crystal's, and the bare levels the strained film's.", "hse06_gap_eV": 4.76, "r2scan_rvv10_gap_without_spin_orbit_coupling_eV": 3.45, "spin_orbit_coupling_included": true, "bare_ionisation_energy_eV": 7.62, "bare_electron_affinity_eV": 2.86}, "fit": "3 cells of ZnTiO₃(0001) on 7 of ZrCl₂(0001), with [1-100] along [41-50], in 69.6 Å² and 204 atoms; the film is strained by +2.1% and +2.1% in the plane and −1.5% along its normal", "values": {"valence_offset_eV": -2.77, "conduction_offset_eV": 0.63, "work_of_separation_J_per_m2": 0.36, "shortest_distance_across_A": 2.65, "interface_dipole_eV": 0.5, "alignment": "straddling (type I), with the lower conduction edge in ZrCl₂ and the higher valence edge in ZrCl₂"}, "standard_errors": {}, "definitions": {"valence_offset_eV": "The film's valence edge less the substrate's.", "conduction_offset_eV": "The film's conduction edge less the substrate's.", "work_of_separation_J_per_m2": "The energy to part the interface into two relaxed slabs, with the film still strained.", "shortest_distance_across_A": "The shortest distance between an atom of the substrate and one of the film.", "interface_dipole_eV": "How far joining raises the film's levels against the substrate's, from where a common vacuum level puts them."}, "search": ["the learned potential PET-MAD, with D3's dispersion, relaxed 32 placings, and has a work of separation of 0.35 J/m² for this one", "ZrCl₂ ends, before relaxing and in one cell of its face, in Cl, Zr at 1.7 Å", "ZnTiO₃ ends, before relaxing and in one cell of its face, in Zn, O₃ at 0.8 Å, Ti at 1.6 Å, Ti at 2.2 Å"], "other_endings": [], "bonding": "shortest distance across 2.65 Å (Zn–Cl, the film's atom first); contacts within 1.17 times their covalent radii and 0.7 Å of both atoms' shortest: none", "structure": {"cell_A": [[-1.694, 8.805, 0.0], [-6.778, -5.87, 0.0], [0.0, 0.0, 56.0]], "symbols": "Cl Zr Cl Cl Zr Cl Cl Zr Cl Cl Zr Cl Cl Zr Cl Cl Zr Cl Cl Zr Cl Cl Zr Cl Cl Zr Cl Cl Zr Cl Cl Zr Cl Cl Zr Cl Cl Zr Cl Cl Zr Cl Cl Zr Cl Cl Zr Cl Cl Zr Cl Cl Zr Cl Cl Zr Cl Cl Zr Cl Cl Zr Cl Cl Zr Cl Cl Zr Cl Cl Zr Cl Cl Zr Cl Cl Zr Cl Cl Zr Cl Cl Zr Cl Zn O O O Ti Ti O O O Zn Zn O O O Ti Ti O O O Zn Zn O O O Ti Ti O O O Zn Zn O O O Ti Ti O O O Zn Zn O O O Ti Ti O O O Zn Zn O O O Ti Ti O O O Zn Zn O O O Ti Ti O O O Zn Zn O O O Ti Ti O O O Zn Zn O O O Ti Ti O O O Zn Zn O O O Ti Ti O O O Zn Zn O O O Ti Ti O O O Zn Zn O O O Ti Ti O O O Zn", "substrate_atoms": 84, "positions_from_the_learned_potential_A": [[-3.39, -1.96, 7.11], [-3.39, 0.0, 8.82], [-3.39, -1.96, 10.54], [-3.39, -0.0, 13.56], [-5.08, -0.98, 15.27], [-5.08, -2.93, 16.99], [-5.08, -0.98, 20.03], [-3.39, -1.96, 21.75], [-5.08, -0.98, 23.46], [-3.38, -1.95, 26.49], [-3.38, 0.01, 28.2], [-3.38, -1.95, 29.91], [-5.08, 0.98, 7.11], [-5.08, 2.93, 8.82], [-5.08, 0.98, 10.54], [-5.08, 2.93, 13.56], [-6.78, 1.96, 15.27], [-6.78, 0.0, 16.99], [-6.78, 1.96, 20.03], [-5.08, 0.98, 21.75], [-6.78, 1.96, 23.46], [-5.08, 0.99, 26.49], [-5.08, 2.95, 28.22], [-5.08, 0.98, 29.91], [-1.69, 0.98, 7.11], [-1.7, 2.93, 8.82], [-1.69, 0.98, 10.54], [-1.69, 2.93, 13.56], [-3.39, 1.96, 15.27], [-3.39, 0.0, 16.99], [-3.39, 1.96, 20.03], [-1.69, 0.98, 21.75], [-3.39, 1.96, 23.46], [-1.69, 0.99, 26.49], [-1.69, 2.96, 28.21], [-1.7, 1.0, 29.91], [-3.39, 3.91, 7.11], [-3.39, 5.87, 8.82], [-3.39, 3.91, 10.54], [-3.39, 5.87, 13.56], [-5.08, 4.89, 15.27], [-5.08, 2.93, 16.99], [-5.08, 4.89, 20.03], [-3.39, 3.91, 21.75], [-5.08, 4.89, 23.46], [-3.39, 3.93, 26.49], [-3.38, 5.88, 28.21], [-3.39, 3.93, 29.93], [-6.78, 3.91, 7.11], [-5.08, -2.93, 8.82], [-6.78, 3.91, 10.54], [-5.08, -2.93, 13.56], [-6.78, -3.91, 15.27], [-8.47, 2.93, 16.99], [-6.78, -3.91, 20.03], [-6.78, 3.91, 21.75], [-6.78, -3.91, 23.46], [-6.77, 3.93, 26.49], [-5.08, -2.92, 28.21], [-6.78, 3.93, 29.95], [-6.78, -1.96, 7.11], [-6.78, 0.0, 8.82], [-6.78, -1.96, 10.54], [-6.78, -0.0, 13.56], [-1.69, 4.89, 15.27], [-1.69, 2.93, 16.99], [-1.69, 4.89, 20.03], [-6.78, -1.96, 21.75], [-1.69, 4.89, 23.46], [-6.77, -1.95, 26.49], [-6.78, 0.01, 28.21], [-6.78, -1.94, 29.93], [-1.69, 6.85, 7.11], [-0.0, 0.0, 8.82], [-1.69, 6.85, 10.54], [-1.69, 8.8, 13.56], [-1.69, -0.98, 15.27], [-3.39, 5.87, 16.99], [-1.69, -0.98, 20.03], [-1.69, 6.85, 21.75], [-1.69, -0.98, 23.46], [-1.69, 6.86, 26.49], [-6.77, -5.85, 28.21], [-1.69, 6.86, 29.92], [-6.77, 4.08, 48.89], [-7.81, 0.95, 48.7], [-5.22, -0.15, 48.7], [-5.56, 2.64, 48.7], [-3.94, 3.1, 47.91], [-6.2, 1.15, 47.42], [-2.34, 3.32, 46.57], [-4.92, 4.39, 46.57], [-4.55, 1.61, 46.57], [-6.76, 4.08, 45.75], [-3.94, 3.11, 44.98], [-4.95, -0.03, 44.19], [-5.8, 2.82, 44.19], [-7.84, 0.66, 44.18], [-6.2, 1.15, 43.38], [-6.76, 4.09, 42.83], [-4.62, 1.35, 42.02], [-7.16, 2.42, 42.02], [-6.81, -0.32, 42.02], [-3.94, 3.11, 41.24], [-6.2, 1.15, 40.43], [-5.52, 2.91, 39.65], [-2.98, 1.84, 39.65], [-3.32, 4.58, 39.65], [-6.76, 4.09, 38.85], [-3.94, 3.11, 38.29], [-5.18, 4.28, 37.49], [-4.34, 1.44, 37.48], [-2.3, 3.6, 37.49], [-6.2, 1.15, 36.72], [-6.76, 4.09, 35.93], [-7.8, 0.94, 35.1], [-5.21, -0.13, 35.1], [-5.58, 2.65, 35.1], [-3.94, 3.11, 34.24], [-6.2, 1.15, 33.79], [-2.32, 3.3, 32.96], [-4.91, 4.42, 32.96], [-4.58, 1.62, 32.97], [-6.76, 4.09, 32.75], [-1.68, 5.06, 48.89], [-2.72, 1.93, 48.7], [-6.92, -5.04, 48.7], [-7.26, -2.25, 48.7], [-5.63, -1.79, 47.91], [-1.12, 2.13, 47.42], [-4.03, -1.58, 46.57], [-6.62, -0.51, 46.57], [-6.25, -3.28, 46.57], [-1.68, 5.06, 45.75], [-5.63, -1.78, 44.98], [-6.65, -4.92, 44.19], [-7.5, -2.07, 44.19], [-2.76, 1.64, 44.18], [-1.11, 2.13, 43.38], [-1.68, 5.06, 42.83], [-6.31, -3.54, 42.02], [-2.08, 3.4, 42.02], [-1.73, 0.66, 42.02], [-5.63, -1.78, 41.24], [-1.11, 2.13, 40.43], [-7.21, -1.98, 39.65], [-4.67, -3.05, 39.65], [-5.01, -0.31, 39.65], [-1.68, 5.06, 38.85], [-5.63, -1.78, 38.29], [-6.88, -0.61, 37.49], [-6.03, -3.45, 37.48], [-3.99, -1.3, 37.49], [-1.11, 2.13, 36.73], [-1.68, 5.06, 35.94], [-2.72, 1.92, 35.1], [-6.9, -5.02, 35.11], [-7.27, -2.24, 35.1], [-5.63, -1.78, 34.24], [-1.11, 2.14, 33.79], [-4.02, -1.59, 32.97], [-6.61, -0.47, 32.96], [-6.28, -3.28, 32.96], [-1.68, 5.07, 32.79], [-3.38, 0.17, 48.89], [-4.42, -2.96, 48.7], [-3.53, 4.74, 48.7], [-2.17, -1.27, 48.7], [-2.24, 7.99, 47.91], [-4.5, 6.04, 47.42], [-7.42, 2.34, 46.57], [-1.53, 0.47, 46.57], [-2.86, 6.5, 46.57], [-3.37, 0.17, 45.75], [-2.24, 8.0, 44.98], [-3.26, 4.87, 44.19], [-2.41, -1.1, 44.19], [-4.45, -3.25, 44.18], [-4.5, 6.04, 43.38], [-3.37, 0.17, 42.83], [-2.92, 6.24, 42.02], [-3.77, -1.49, 42.02], [-5.12, 4.57, 42.02], [-2.24, 8.0, 41.24], [-4.5, 6.04, 40.43], [-2.13, -1.0, 39.65], [-8.06, 0.86, 39.65], [-6.71, -5.21, 39.65], [-3.37, 0.17, 38.85], [-2.24, 8.0, 38.29], [-1.79, 0.37, 37.49], [-2.64, 6.33, 37.48], [-7.38, 2.62, 37.49], [-4.5, 6.04, 36.72], [-3.37, 0.17, 35.94], [-4.41, -2.97, 35.1], [-3.52, 4.76, 35.1], [-2.19, -1.26, 35.1], [-2.24, 8.01, 34.24], [-4.5, 6.04, 33.79], [-7.41, 2.32, 32.96], [-1.52, 0.5, 32.98], [-2.89, 6.5, 32.96], [-3.37, 0.18, 32.82]], "relaxed_positions_A": [[-3.39, -1.96, 7.11], [-3.39, 0.0, 8.82], [-3.39, -1.96, 10.54], [-3.39, 0.0, 13.56], [-5.08, -0.98, 15.27], [-5.08, -2.93, 16.99], [-5.08, -0.98, 20.03], [-3.39, -1.96, 21.75], [-5.08, -0.98, 23.46], [-3.38, -1.95, 26.51], [-3.38, 0.01, 28.22], [-3.37, -1.95, 29.93], [-5.08, 0.98, 7.11], [-5.08, 2.93, 8.82], [-5.08, 0.98, 10.54], [-5.08, 2.93, 13.56], [-6.78, 1.96, 15.27], [-6.78, 0.0, 16.99], [-6.78, 1.96, 20.03], [-5.08, 0.98, 21.75], [-6.78, 1.96, 23.46], [-5.08, 0.99, 26.52], [-5.07, 2.94, 28.24], [-5.08, 0.98, 29.94], [-1.69, 0.98, 7.11], [-1.7, 2.93, 8.82], [-1.69, 0.98, 10.54], [-1.69, 2.93, 13.56], [-3.39, 1.96, 15.27], [-3.39, 0.0, 16.99], [-3.39, 1.96, 20.03], [-1.69, 0.98, 21.75], [-3.39, 1.96, 23.46], [-1.68, 0.99, 26.52], [-1.69, 2.95, 28.23], [-1.69, 1.0, 29.93], [-3.39, 3.91, 7.11], [-3.39, 5.87, 8.82], [-3.39, 3.91, 10.54], [-3.39, 5.87, 13.56], [-5.08, 4.89, 15.27], [-5.08, 2.93, 16.99], [-5.08, 4.89, 20.03], [-3.39, 3.91, 21.75], [-5.08, 4.89, 23.46], [-3.38, 3.92, 26.52], [-3.38, 5.88, 28.23], [-3.38, 3.93, 29.94], [-6.78, 3.91, 7.11], [-5.08, -2.93, 8.82], [-6.78, 3.91, 10.54], [-5.08, -2.93, 13.56], [-6.78, -3.91, 15.27], [-8.47, 2.93, 16.99], [-6.78, -3.91, 20.03], [-6.78, 3.91, 21.75], [-6.78, -3.91, 23.46], [-6.77, 3.92, 26.53], [-5.08, -2.92, 28.24], [-6.77, 3.93, 29.98], [-6.78, -1.96, 7.11], [-6.78, 0.0, 8.82], [-6.78, -1.96, 10.54], [-6.78, 0.0, 13.56], [-1.69, 4.89, 15.27], [-1.69, 2.93, 16.99], [-1.69, 4.89, 20.03], [-6.78, -1.96, 21.75], [-1.69, 4.89, 23.46], [-6.77, -1.95, 26.52], [-6.77, 0.01, 28.23], [-6.78, -1.94, 29.95], [-1.69, 6.85, 7.11], [-0.0, 0.0, 8.82], [-1.69, 6.85, 10.54], [-1.69, 8.8, 13.56], [-1.69, -0.98, 15.27], [-3.39, 5.87, 16.99], [-1.69, -0.98, 20.03], [-1.69, 6.85, 21.75], [-1.69, -0.98, 23.46], [-1.68, 6.86, 26.52], [-6.77, -5.86, 28.24], [-1.68, 6.85, 29.95], [-6.77, 4.08, 48.87], [-7.81, 0.95, 48.67], [-5.22, -0.15, 48.68], [-5.56, 2.64, 48.68], [-3.94, 3.1, 47.89], [-6.2, 1.15, 47.39], [-2.34, 3.32, 46.54], [-4.92, 4.39, 46.54], [-4.55, 1.61, 46.54], [-6.76, 4.08, 45.72], [-3.94, 3.11, 44.95], [-4.95, -0.02, 44.16], [-5.8, 2.82, 44.16], [-7.84, 0.66, 44.16], [-6.2, 1.15, 43.36], [-6.76, 4.09, 42.8], [-4.62, 1.35, 42.0], [-7.16, 2.42, 41.99], [-6.81, -0.32, 42.0], [-3.94, 3.11, 41.21], [-6.2, 1.15, 40.4], [-5.52, 2.91, 39.62], [-2.98, 1.84, 39.62], [-3.32, 4.58, 39.62], [-6.76, 4.09, 38.82], [-3.94, 3.11, 38.26], [-5.18, 4.29, 37.46], [-4.34, 1.44, 37.46], [-2.3, 3.6, 37.46], [-6.2, 1.15, 36.67], [-6.76, 4.09, 35.89], [-7.79, 0.94, 35.07], [-5.22, -0.13, 35.07], [-5.58, 2.64, 35.08], [-3.94, 3.11, 34.21], [-6.2, 1.16, 33.74], [-2.32, 3.3, 32.94], [-4.92, 4.41, 32.94], [-4.57, 1.62, 32.95], [-6.76, 4.08, 32.62], [-1.68, 5.06, 48.87], [-2.72, 1.93, 48.67], [-6.92, -5.04, 48.68], [-7.26, -2.25, 48.68], [-5.63, -1.79, 47.89], [-1.12, 2.13, 47.39], [-4.03, -1.57, 46.54], [-6.62, -0.51, 46.54], [-6.25, -3.28, 46.54], [-1.68, 5.06, 45.72], [-5.63, -1.78, 44.95], [-6.65, -4.92, 44.16], [-7.5, -2.07, 44.16], [-2.76, 1.64, 44.16], [-1.11, 2.13, 43.36], [-1.68, 5.07, 42.8], [-6.31, -3.54, 42.0], [-2.08, 3.4, 41.99], [-1.73, 0.66, 42.0], [-5.63, -1.78, 41.21], [-1.11, 2.13, 40.4], [-7.21, -1.98, 39.62], [-4.67, -3.05, 39.62], [-5.01, -0.31, 39.62], [-1.68, 5.07, 38.82], [-5.63, -1.78, 38.26], [-6.88, -0.61, 37.46], [-6.03, -3.45, 37.46], [-3.99, -1.29, 37.46], [-1.11, 2.13, 36.67], [-1.68, 5.07, 35.9], [-2.71, 1.92, 35.08], [-6.91, -5.02, 35.08], [-7.27, -2.25, 35.07], [-5.63, -1.78, 34.21], [-1.1, 2.13, 33.75], [-4.02, -1.58, 32.95], [-6.61, -0.48, 32.94], [-6.26, -3.28, 32.94], [-1.68, 5.07, 32.71], [-3.38, 0.17, 48.87], [-4.42, -2.96, 48.67], [-3.53, 4.74, 48.68], [-2.17, -1.27, 48.68], [-2.24, 8.0, 47.89], [-4.5, 6.04, 47.39], [-7.42, 2.34, 46.54], [-1.53, 0.47, 46.54], [-2.86, 6.5, 46.54], [-3.37, 0.17, 45.72], [-2.24, 8.0, 44.95], [-3.26, 4.87, 44.16], [-2.41, -1.1, 44.16], [-4.45, -3.25, 44.16], [-4.5, 6.04, 43.36], [-3.37, 0.17, 42.8], [-2.92, 6.24, 42.0], [-3.77, -1.49, 41.99], [-5.12, 4.58, 42.0], [-2.24, 8.0, 41.21], [-4.5, 6.04, 40.4], [-2.13, -1.0, 39.62], [-8.06, 0.86, 39.62], [-6.71, -5.2, 39.62], [-3.37, 0.17, 38.82], [-2.24, 8.0, 38.26], [-1.79, 0.37, 37.46], [-2.64, 6.34, 37.46], [-7.38, 2.62, 37.46], [-4.5, 6.04, 36.67], [-3.37, 0.17, 35.9], [-4.41, -2.97, 35.08], [-3.52, 4.77, 35.07], [-2.19, -1.27, 35.08], [-2.25, 8.0, 34.22], [-4.5, 6.04, 33.74], [-7.41, 2.33, 32.94], [-1.53, 0.49, 32.96], [-2.88, 6.5, 32.94], [-3.37, 0.18, 32.73]], "largest_force_eV_per_A": 0.05}, "run_times": ["structure search with the learned potential PET-MAD and D3 (204 atoms): 366 s on 16 vCPUs (AMD EPYC).", "r²SCAN+rVV10 potentials and edges of a bulk crystal in our DFT code, 2 runs (3 to 10 atoms): 5 to 10 s each on 16 vCPUs (AMD EPYC).", "HSE06 band edges of a bulk crystal in our DFT code, 2 runs (3 to 10 atoms): 10 to 15 s each on 16 vCPUs (AMD EPYC, Intel Xeon).", "r²SCAN+rVV10 relaxation of a slab in our DFT code, 3 runs (84 to 204 atoms): 25 to 893 s each on 16 vCPUs (AMD EPYC, Intel Xeon).", "r²SCAN+rVV10 single point of a slab in our DFT code (204 atoms): 350 s on 60 vCPUs (Intel Xeon).", "r²SCAN+rVV10 single point of a slab in our DFT code, 2 runs (84 to 120 atoms): 65 to 178 s each on 16 vCPUs (Intel Xeon)."]}